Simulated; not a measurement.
{"material": "I4/mmm Ba₃In₂O₆(001) on Fm-3m ZrO₂(111)", "family": "junctions of semiconductors and insulators", "design": {"substrate": "ZrO2 Fm-3m", "film": "Ba3In2O6", "fit": 1}, "method": "One abrupt interface between two stoichiometric slabs in vacuum, at 0 K, with the film strained to the substrate. Indices are on the axes of each space group's standard setting. Each crystal was relaxed beforehand in r²SCAN+rVV10 in VASP. The learned potential PET-MAD ranked its faces and endings, and with D3 chose the arrangement, and but for magnetic metals and some other magnets set the film's thinning and inner displacements and each slab's far face, which DFT holds as they are. r²SCAN+rVV10 in our DFT code (PAW, 480 eV, dipole correction) relaxed up to 6 Å on each side of the interface, and the same atoms of each slab alone, for up to three pairs of endings. The values are those of the pair with the highest work of separation less the cost of its two cuts, which is the potential's less what the bare slabs gain in DFT. Band edges are those of the unstrained bulk crystals in HSE06, plus any spin–orbit shift from r²SCAN in VASP, lined up by the atoms' potentials in each slab's middle, and followed to the interface along any field there.", "check_against_measurements": {"summary": "The valence offsets were compared with published measurements on 103 pairs, whatever face was measured, and the conduction offsets on 40, many of them derived from measured gaps. They were 0.91 and 0.93 eV off (root mean square). Half of the valence offsets were within 0.38 eV, but 19 missed by over 1 eV, and the worst by 3.9 eV. Sorted afterwards, those with a face that is said to be made neutral by a partly filled plane, or with a warning of a field, did no better than predicting no change, and those with a gap of over 6 eV were about 1.2 eV off. The work and the dipole are unchecked. About a fifth of the library was added after this comparison: most of its magnets, ordered alloys and semimetals, every crystal of over 24 atoms, and those with Pr, Nd or a noble gas.", "properties": {"valence offset": {"bar": "missed, with a mean error in a change of 0.92 eV, against a bar of 0.35 and 1.76 for predicting no change", "least_change_taken_as_resolved": "0.95 eV"}, "conduction offset": {"bar": "missed, with a mean error in a change of 0.70 eV, against a bar of 0.35 and 1.42 for predicting no change", "least_change_taken_as_resolved": "0.95 eV"}}}, "known_limit": "Our DFT code often warns that a k-mesh, which is shifted off Γ, lacks the crystal's symmetry. For 107 bulk crystals with that warning, the HSE06 gaps were within 0.1 eV of VASP's. Its effect on the slabs is untested.", "warnings": ["Nothing tests how far the two crystals would react in time, or whether this interface could be grown. Other faces, endings or oxygen contents can give very different values."], "substrate": {"formula": "ZrO2", "space_group": "Fm-3m", "lattice_lengths_A": [5.081, 5.081, 5.081], "face": "(111)", "cells_in_the_ending": 1, "outer_planes_before_relaxing": "O, Zr at 0.7 Å, O at 1.5 Å, O at 2.9 Å", "on_the_relaxed_bare_face": "each element's outermost atom lies at a depth of 0.0 Å for O and 0.8 Å for Zr", "hse06_gap_eV": 5.0, "r2scan_rvv10_gap_without_spin_orbit_coupling_eV": 3.89, "spin_orbit_coupling_included": true, "bare_ionisation_energy_eV": 7.88, "bare_electron_affinity_eV": 2.88}, "film": {"formula": "Ba3In2O6", "space_group": "I4/mmm", "lattice_lengths_A": [4.193, 4.193, 21.545], "face": "(001)", "cells_in_the_ending": 1, "outer_planes_before_relaxing": "O, Ba at 0.3 Å, In at 2.1 Å, O₂ at 2.5 Å", "on_the_relaxed_bare_face": "each element's outermost atom lies at a depth of 0.0 Å for O, 0.3 Å for Ba and 2.0 Å for In", "note": "The lattice lengths are the unstrained crystal's, and the bare levels the strained film's.", "hse06_gap_eV": 2.12, "r2scan_rvv10_gap_without_spin_orbit_coupling_eV": 1.33, "spin_orbit_coupling_included": true, "bare_ionisation_energy_eV": 5.11, "bare_electron_affinity_eV": 2.99}, "fit": "3 cells of Ba₃In₂O₆(001) on 5 of ZrO₂(111), with [1-10] along [1-21], in 55.9 Å² and 204 atoms; the film is strained by +4.9% and +1.0% in the plane and −2.0% along its normal", "values": {"valence_offset_eV": -0.14, "conduction_offset_eV": -3.02, "work_of_separation_J_per_m2": 0.93, "shortest_distance_across_A": 2.14, "interface_dipole_eV": -2.92, "alignment": "between types I and II, as the two valence edges are nearly level"}, "standard_errors": {}, "definitions": {"valence_offset_eV": "The film's valence edge less the substrate's.", "conduction_offset_eV": "The film's conduction edge less the substrate's.", "work_of_separation_J_per_m2": "The energy to part the interface into two relaxed slabs, with the film still strained.", "shortest_distance_across_A": "The shortest distance between an atom of the substrate and one of the film.", "interface_dipole_eV": "How far joining raises the film's levels against the substrate's, from where a common vacuum level puts them."}, "search": ["the learned potential PET-MAD, with D3's dispersion, relaxed 32 placings, and has a work of separation of 1.00 J/m² for this one", "ZrO₂ ends, before relaxing and in one cell of its face, in O, Zr at 0.7 Å, O at 1.5 Å, O at 2.9 Å", "Ba₃In₂O₆ ends, before relaxing and in one cell of its face, in O, Ba at 0.3 Å, In at 2.1 Å, O₂ at 2.5 Å"], "other_endings": [], "bonding": "shortest distance across 2.14 Å (O–Zr, the film's atom first); contacts within 1.17 times their covalent radii and 0.7 Å of both atoms' shortest: O–Zr 3.6 per nm² at 2.14 Å, Ba–O 7.2 per nm² at 2.53–2.78 Å, Ba–Zr 1.8 per nm² at 3.37 Å", "structure": {"cell_A": [[0.0, 6.223, 0.0], [-8.982, -3.111, 0.0], [0.0, 0.0, 64.0]], "symbols": "O Zr O O Zr O O Zr O O Zr O O Zr O O Zr O O Zr O O Zr O O Zr O O Zr O O Zr O O Zr O O Zr O O Zr O O Zr O O Zr O O Zr O O Zr O O Zr O O Zr O O Zr O O Zr O O Zr O O Zr O O Zr O O Zr O O Zr O O Zr O O Zr O O Zr O O Zr O O Zr O O Zr O O Zr O O Zr O O Ba In O O Ba O O In Ba O O Ba In O O Ba O O In Ba O O Ba In O O Ba O O In Ba O O Ba In O O Ba O O In Ba O O Ba In O O Ba O O In Ba O O Ba In O O Ba O O In Ba O O Ba In O O Ba O O In Ba O O Ba In O O Ba O O In Ba O O Ba In O O Ba O O In Ba O", "substrate_atoms": 105, "positions_from_the_learned_potential_A": [[-7.18, 2.07, 6.65], [-7.19, -0.01, 7.45], [-5.39, 1.04, 8.19], [-7.18, -0.0, 9.59], [-5.39, 1.03, 10.34], [-7.18, 2.07, 11.07], [-5.39, 1.04, 12.54], [-7.19, 2.07, 13.27], [-7.19, 0.0, 14.0], [-7.19, 2.07, 15.47], [-7.19, 0.0, 16.2], [-5.39, 1.04, 16.94], [-7.19, 0.0, 18.4], [-5.39, 1.04, 19.14], [-7.19, 2.07, 19.87], [-5.37, 0.98, 21.32], [-7.28, 2.11, 22.04], [-7.27, 0.1, 22.86], [-7.34, 2.24, 24.34], [-7.18, 0.01, 24.89], [-5.4, 1.12, 25.59], [-3.59, 2.07, 6.65], [-3.59, -0.01, 7.45], [-1.79, 1.04, 8.19], [-3.59, -0.0, 9.59], [-1.8, 1.03, 10.34], [-3.59, 2.07, 11.07], [-1.8, 1.04, 12.54], [-3.59, 2.07, 13.27], [-3.59, 0.0, 14.0], [-3.59, 2.07, 15.47], [-3.59, 0.0, 16.2], [-1.8, 1.04, 16.94], [-3.59, 0.0, 18.4], [-1.8, 1.04, 19.14], [-3.59, 2.07, 19.87], [-1.84, 1.04, 21.3], [-3.5, 2.12, 22.06], [-3.49, 0.09, 22.88], [-3.49, 2.27, 24.35], [-3.61, 0.05, 24.9], [-1.94, 0.98, 25.95], [-5.39, -1.04, 6.65], [-5.39, 3.1, 7.45], [-3.59, 4.15, 8.19], [-5.39, 3.11, 9.59], [-3.6, 4.15, 10.34], [-5.39, -1.04, 11.07], [-3.59, 4.15, 12.54], [-5.39, -1.04, 13.27], [-5.39, 3.11, 14.0], [-5.39, -1.04, 15.47], [-5.39, 3.11, 16.2], [-3.59, 4.15, 16.94], [-5.39, 3.11, 18.4], [-3.59, 4.15, 19.14], [-5.39, -1.04, 19.87], [-3.64, 4.19, 21.38], [-5.4, -0.99, 22.0], [-5.41, 2.98, 22.78], [-5.39, -1.04, 24.1], [-5.43, 3.12, 24.78], [-3.8, 4.33, 25.95], [-8.98, -1.04, 6.65], [-0.0, 6.21, 7.45], [-7.18, -2.08, 8.19], [-8.98, 3.11, 9.59], [-7.19, -2.08, 10.34], [-8.98, -1.04, 11.07], [-7.19, -2.07, 12.54], [0.0, 2.07, 13.27], [-0.0, 0.0, 14.0], [0.0, 2.07, 15.47], [-0.0, 0.0, 16.2], [-7.19, -2.07, 16.94], [-0.0, 0.0, 18.4], [-7.19, -2.07, 19.14], [0.0, 2.07, 19.87], [-7.13, -2.02, 21.37], [-0.07, 2.03, 22.14], [-0.04, 6.2, 22.6], [-8.9, -1.26, 24.37], [-8.86, -3.04, 25.57], [-6.96, -1.95, 25.95], [-1.79, 5.19, 6.65], [-1.8, 3.1, 7.45], [-8.98, 1.04, 8.19], [-1.8, 3.11, 9.59], [-0.0, 4.15, 10.34], [-1.8, 5.18, 11.07], [-0.0, 4.15, 12.54], [-1.8, 5.19, 13.27], [-1.8, 3.11, 14.0], [-1.8, 5.19, 15.47], [-1.8, 3.11, 16.2], [-0.0, 4.15, 16.94], [-1.8, 3.11, 18.4], [0.0, 4.15, 19.14], [-1.8, 5.19, 19.87], [-8.96, 1.0, 21.29], [-1.73, 5.13, 22.14], [-1.75, 3.11, 22.69], [-1.78, 5.08, 24.45], [-1.99, 3.23, 25.61], [-8.87, 0.86, 25.94], [-5.41, 0.1, 57.35], [-5.4, 3.21, 57.0], [-5.4, 0.09, 55.31], [-6.9, -1.46, 54.94], [-3.91, 4.76, 54.94], [-5.41, 3.2, 53.16], [-6.9, -1.46, 51.38], [-3.91, 4.76, 51.37], [-5.41, 0.09, 51.02], [-5.41, 3.21, 49.31], [-5.4, 0.09, 48.95], [-5.41, 3.2, 46.8], [-5.4, 0.09, 46.44], [-5.4, 3.2, 44.73], [-3.91, 4.76, 44.37], [-6.9, -1.46, 44.37], [-5.41, 0.09, 42.59], [-3.91, 4.76, 40.82], [-6.9, -1.46, 40.82], [-5.41, 3.2, 40.46], [-5.41, 0.09, 38.75], [-5.4, 3.2, 38.39], [-5.41, 0.09, 36.24], [-5.4, 3.21, 35.88], [-5.4, 0.09, 34.17], [-6.9, -1.46, 33.81], [-3.91, 4.76, 33.81], [-5.41, 3.21, 32.03], [-6.94, -1.51, 30.25], [-3.86, 4.73, 30.28], [-5.4, 0.16, 30.0], [-5.39, 3.56, 28.14], [-5.38, -0.14, 28.04], [-2.41, 3.21, 57.35], [-2.41, 0.09, 57.0], [-2.41, 3.21, 55.31], [-3.91, 1.65, 54.94], [-0.91, 1.65, 54.94], [-2.41, 0.09, 53.16], [-3.91, 1.65, 51.38], [-0.91, 1.65, 51.37], [-2.41, 3.2, 51.02], [-2.41, 0.09, 49.31], [-2.41, 3.2, 48.95], [-2.41, 0.09, 46.8], [-2.41, 3.21, 46.44], [-2.41, 0.09, 44.73], [-0.91, 1.65, 44.37], [-3.91, 1.65, 44.37], [-2.41, 3.2, 42.59], [-0.91, 1.65, 40.82], [-3.91, 1.65, 40.82], [-2.41, 0.09, 40.46], [-2.41, 3.21, 38.75], [-2.41, 0.09, 38.39], [-2.41, 3.2, 36.24], [-2.41, 0.09, 35.88], [-2.41, 3.2, 34.17], [-3.91, 1.65, 33.81], [-0.91, 1.65, 33.81], [-2.4, 0.09, 32.07], [-3.86, 1.69, 30.24], [-0.92, 1.66, 30.2], [-2.37, 3.22, 29.84], [-2.52, 0.13, 28.3], [-2.11, 3.21, 27.7], [-8.4, 3.21, 57.35], [-8.39, 0.09, 57.0], [-8.4, 3.21, 55.31], [-0.91, 4.76, 54.94], [-6.9, 1.65, 54.94], [-8.4, 0.09, 53.16], [-0.91, 4.76, 51.38], [-6.9, 1.65, 51.37], [-8.4, 3.2, 51.02], [-8.4, 0.09, 49.31], [-8.4, 3.2, 48.95], [-8.4, 0.09, 46.8], [-8.4, 3.21, 46.44], [-8.4, 0.09, 44.73], [-6.9, 1.65, 44.37], [-0.91, 4.76, 44.37], [-8.4, 3.2, 42.59], [-6.9, 1.65, 40.82], [-0.91, 4.76, 40.82], [-8.4, 0.09, 40.46], [-8.4, 3.21, 38.75], [-8.4, 0.09, 38.39], [-8.4, 3.2, 36.24], [-8.4, 0.09, 35.88], [-8.4, 3.2, 34.17], [-0.91, 4.76, 33.81], [-6.9, 1.65, 33.81], [-8.41, 0.09, 32.07], [-0.9, 4.77, 30.22], [-6.94, 1.68, 30.23], [-8.44, 3.21, 29.81], [-8.29, 0.11, 28.3], [-8.74, 3.16, 27.66]], "relaxed_positions_A": [[-7.18, 2.07, 6.65], [-7.19, -0.01, 7.45], [-5.39, 1.04, 8.19], [-7.18, -0.0, 9.59], [-5.39, 1.03, 10.34], [-7.18, 2.07, 11.07], [-5.39, 1.04, 12.54], [-7.19, 2.07, 13.27], [-7.19, 0.0, 14.0], [-7.19, 2.07, 15.47], [-7.19, 0.0, 16.2], [-5.39, 1.04, 16.94], [-7.19, 0.0, 18.4], [-5.39, 1.04, 19.14], [-7.19, 2.07, 19.87], [-5.37, 0.98, 21.33], [-7.28, 2.11, 22.04], [-7.25, 0.1, 22.86], [-7.35, 2.24, 24.35], [-7.19, 0.0, 24.88], [-5.4, 1.13, 25.61], [-3.59, 2.07, 6.65], [-3.59, -0.01, 7.45], [-1.79, 1.04, 8.19], [-3.59, -0.0, 9.59], [-1.8, 1.03, 10.34], [-3.59, 2.07, 11.07], [-1.8, 1.04, 12.54], [-3.59, 2.07, 13.27], [-3.59, 0.0, 14.0], [-3.59, 2.07, 15.47], [-3.59, 0.0, 16.2], [-1.8, 1.04, 16.94], [-3.59, 0.0, 18.4], [-1.8, 1.04, 19.14], [-3.59, 2.07, 19.87], [-1.84, 1.04, 21.3], [-3.5, 2.12, 22.06], [-3.5, 0.09, 22.88], [-3.49, 2.26, 24.36], [-3.6, 0.05, 24.89], [-1.92, 0.99, 25.96], [-5.39, -1.04, 6.65], [-5.39, 3.1, 7.45], [-3.59, 4.15, 8.19], [-5.39, 3.11, 9.59], [-3.6, 4.15, 10.34], [-5.39, -1.04, 11.07], [-3.59, 4.15, 12.54], [-5.39, -1.04, 13.27], [-5.39, 3.11, 14.0], [-5.39, -1.04, 15.47], [-5.39, 3.11, 16.2], [-3.59, 4.15, 16.94], [-5.39, 3.11, 18.4], [-3.59, 4.15, 19.14], [-5.39, -1.04, 19.87], [-3.64, 4.19, 21.38], [-5.4, -0.98, 22.0], [-5.41, 2.99, 22.78], [-5.39, -1.04, 24.12], [-5.43, 3.12, 24.79], [-3.81, 4.32, 25.97], [-8.98, -1.04, 6.65], [-0.0, 6.21, 7.45], [-7.18, -2.08, 8.19], [-8.98, 3.11, 9.59], [-7.19, -2.08, 10.34], [-8.98, -1.04, 11.07], [-7.19, -2.07, 12.54], [0.0, 2.07, 13.27], [0.0, 0.0, 14.0], [0.0, 2.07, 15.47], [0.0, 0.0, 16.2], [-7.19, -2.07, 16.94], [0.0, 0.0, 18.4], [-7.19, -2.07, 19.14], [0.0, 2.07, 19.87], [-7.14, -2.02, 21.38], [-0.07, 2.02, 22.13], [-0.05, 6.19, 22.61], [-8.87, -1.27, 24.37], [-8.85, -3.04, 25.57], [-6.96, -1.95, 25.98], [-1.79, 5.19, 6.65], [-1.8, 3.1, 7.45], [-8.98, 1.04, 8.19], [-1.8, 3.11, 9.59], [-0.0, 4.15, 10.34], [-1.8, 5.18, 11.07], [0.0, 4.15, 12.54], [-1.8, 5.19, 13.27], [-1.8, 3.11, 14.0], [-1.8, 5.19, 15.47], [-1.8, 3.11, 16.2], [0.0, 4.15, 16.94], [-1.8, 3.11, 18.4], [0.0, 4.15, 19.14], [-1.8, 5.19, 19.87], [-8.96, 1.0, 21.29], [-1.73, 5.13, 22.12], [-1.74, 3.11, 22.72], [-1.79, 5.09, 24.48], [-2.0, 3.24, 25.61], [-8.88, 0.85, 25.95], [-5.4, 0.09, 57.36], [-5.4, 3.2, 57.01], [-5.4, 0.09, 55.32], [-6.9, -1.47, 54.95], [-3.91, 4.75, 54.95], [-5.41, 3.2, 53.17], [-6.9, -1.47, 51.39], [-3.91, 4.75, 51.39], [-5.4, 0.09, 51.03], [-5.4, 3.2, 49.32], [-5.4, 0.08, 48.96], [-5.4, 3.2, 46.81], [-5.4, 0.09, 46.45], [-5.4, 3.2, 44.74], [-3.91, 4.75, 44.38], [-6.9, -1.47, 44.38], [-5.41, 0.09, 42.61], [-3.91, 4.75, 40.83], [-6.9, -1.47, 40.83], [-5.4, 3.2, 40.47], [-5.4, 0.09, 38.76], [-5.4, 3.2, 38.41], [-5.4, 0.09, 36.25], [-5.4, 3.2, 35.89], [-5.4, 0.09, 34.19], [-6.9, -1.47, 33.83], [-3.91, 4.76, 33.82], [-5.41, 3.21, 32.03], [-6.94, -1.52, 30.28], [-3.87, 4.72, 30.31], [-5.4, 0.16, 30.01], [-5.39, 3.54, 28.12], [-5.38, -0.15, 28.05], [-2.41, 3.21, 57.36], [-2.41, 0.09, 57.01], [-2.41, 3.2, 55.32], [-3.9, 1.64, 54.95], [-0.91, 1.64, 54.95], [-2.41, 0.09, 53.17], [-3.91, 1.64, 51.39], [-0.91, 1.64, 51.39], [-2.41, 3.2, 51.03], [-2.41, 0.09, 49.32], [-2.41, 3.2, 48.96], [-2.41, 0.09, 46.81], [-2.41, 3.2, 46.45], [-2.41, 0.09, 44.74], [-0.91, 1.64, 44.38], [-3.91, 1.64, 44.38], [-2.41, 3.2, 42.61], [-0.91, 1.64, 40.83], [-3.91, 1.64, 40.83], [-2.41, 0.09, 40.47], [-2.41, 3.2, 38.76], [-2.41, 0.08, 38.41], [-2.41, 3.2, 36.25], [-2.41, 0.09, 35.89], [-2.41, 3.2, 34.19], [-3.91, 1.64, 33.83], [-0.91, 1.64, 33.82], [-2.39, 0.09, 32.06], [-3.86, 1.67, 30.28], [-0.92, 1.65, 30.24], [-2.37, 3.21, 29.85], [-2.51, 0.11, 28.29], [-2.11, 3.21, 27.74], [-8.4, 3.21, 57.36], [-8.39, 0.09, 57.01], [-8.39, 3.2, 55.32], [-0.91, 4.76, 54.95], [-6.9, 1.64, 54.95], [-8.4, 0.09, 53.17], [-0.91, 4.75, 51.39], [-6.9, 1.64, 51.39], [-8.4, 3.2, 51.03], [-8.4, 0.09, 49.32], [-8.4, 3.2, 48.96], [-8.4, 0.09, 46.81], [-8.4, 3.2, 46.45], [-8.4, 0.09, 44.74], [-6.9, 1.64, 44.38], [-0.91, 4.76, 44.38], [-8.4, 3.2, 42.61], [-6.9, 1.64, 40.83], [-0.91, 4.75, 40.83], [-8.4, 0.09, 40.47], [-8.4, 3.2, 38.76], [-8.4, 0.08, 38.41], [-8.4, 3.2, 36.25], [-8.4, 0.09, 35.89], [-8.4, 3.2, 34.19], [-0.91, 4.75, 33.83], [-6.9, 1.64, 33.82], [-8.41, 0.08, 32.06], [-0.9, 4.76, 30.26], [-6.94, 1.66, 30.26], [-8.44, 3.2, 29.82], [-8.3, 0.1, 28.29], [-8.74, 3.14, 27.71]], "largest_force_eV_per_A": 0.026}, "run_times": ["structure search with the learned potential PET-MAD and D3 (204 atoms): 569 s on 16 vCPUs (AMD EPYC).", "r²SCAN+rVV10 potentials and edges of a bulk crystal in our DFT code, 2 runs (3 to 11 atoms): 3 to 12 s each on 16 vCPUs (AMD EPYC).", "HSE06 band edges of a bulk crystal in our DFT code, 2 runs (3 to 11 atoms): 7 to 8 s each on 16 vCPUs (AMD EPYC, Intel Xeon).", "r²SCAN+rVV10 relaxation of a slab in our DFT code, 3 runs (99 to 204 atoms): 124 to 618 s each on 16 vCPUs (AMD EPYC, Intel Xeon).", "r²SCAN+rVV10 single point of a slab in our DFT code (204 atoms): 345 s on 60 vCPUs (Intel Xeon).", "r²SCAN+rVV10 single point of a slab in our DFT code, 2 runs (99 to 105 atoms): 176 to 193 s each on 16 vCPUs (Intel Xeon)."]}